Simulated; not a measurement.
{"material": "Pmmn Cu₃Al(021) on P6₃/m Si₃N₄(10-10)", "family": "metals on semiconductors and insulators", "design": {"substrate": "Si3N4", "film": "Cu3Al", "fit": 1}, "method": "One abrupt interface between two stoichiometric slabs in vacuum, at 0 K, with the film strained to the substrate. Indices are on the axes of each space group's standard setting. Each crystal was relaxed beforehand in r²SCAN+rVV10 in VASP. The learned potential PET-MAD ranked its faces and endings, and with D3 chose the arrangement, and but for magnetic metals and some other magnets set the film's thinning and inner displacements and each slab's far face, which DFT holds as they are. r²SCAN+rVV10 in our DFT code (PAW, 480 eV, dipole correction) relaxed up to 6 Å on each side of the interface, and the same atoms of each slab alone, for up to three pairs of endings. The values are those of the pair with the highest work of separation less the cost of its two cuts, which is the potential's less what the bare slabs gain in DFT. Band edges are those of the unstrained bulk crystals in HSE06, plus any spin–orbit shift from r²SCAN in VASP, lined up by the atoms' potentials in each slab's middle, and followed to the interface along any field there.", "check_against_measurements": {"summary": "The barriers were compared with published measurements on 249 pairs, whatever face was measured and with a pair's two barriers related by its measured gap, and were 0.45 eV off for electrons and 0.53 for holes (root mean square), with the largest misses on wide gaps. Their differences between two substrates under one metal beat predicting none, though for electrons only narrowly without the gaps of over 5 eV, but those between two metals on one substrate didn't: they were 0.44 eV off against 0.38, though 70% of those measured at 0.2 eV or more had the right sign. The works were compared with those of 62 pairs, mostly from liquid drops on ceramics or glass and then raised by 28% (the median by which the solid metals' calculated surface energies exceed their liquids' measured surface tensions), and were 0.76 J/m² too high on average, most of all on nitrides, SiC and diamond, and their differences were worse than predicting none (1.04 against 0.54 J/m²). The dipole is unchecked. Where two metals' barriers were calculated to differ by 0.65 eV or more, the measured difference was typically a third of that, so a ranking of metals is the calculation's, and may not hold in real contacts. The 25 electron barriers that were calculated at 0.6 eV or less, with 1.5 eV or more for holes, were 0.5 eV too low on average. About a fifth of the library was added after this comparison: most of its magnets, ordered alloys and semimetals, every crystal of over 24 atoms, and those with Pr, Nd or a noble gas. Eleven electron barriers with those metals, seven of them Cr's, were then 0.77 eV off, or 0.43 without Cr on BN, which was 2.2 eV too low. Three more were stopped unfinished.", "properties": {"electron barrier": {"bar": "missed, with an error in a change of substrate of 0.63 eV, against a bar of 0.40 and 1.31 for predicting no change", "least_change_taken_as_resolved": "0.65 eV"}, "hole barrier": {"bar": "missed, with an error in a change of substrate of 0.80 eV, against a bar of 0.40 and 1.71 for predicting no change", "least_change_taken_as_resolved": "0.8 eV"}}, "failed": {"a barrier's change between two metals on one substrate": "an error of 0.44 eV, against a bar of 0.40 and 0.38 for predicting no change", "work of separation": "an error in a change of 1.04 J/m², against a bar of 0.45 and 0.54 for predicting no change"}}, "known_limit": "Against measurements of liquid metals on crystals with a gap, this method's works of separation did worse than predicting no change. They are those of ideal, clean faces, and can be many times the measured ones, above all on diamond, SiC and nitrides.", "warnings": ["Nothing tests whether the two crystals would react, or whether this interface could be grown. Other faces, endings or oxygen contents can give very different values."], "caution": "Some of these results are doubtful; see the notes after them.", "substrate": {"formula": "Si3N4", "space_group": "P6_3/m", "lattice_lengths_A": [7.597, 7.597, 2.903], "face": "(10-10)", "cells_in_the_ending": 1, "outer_planes_before_relaxing": "Si, N₃ at 0.6 Å, Si at 1.1 Å, Si at 1.5 Å", "hse06_gap_eV": 5.79, "r2scan_rvv10_gap_without_spin_orbit_coupling_eV": 4.97, "spin_orbit_coupling_included": false, "bare_ionisation_energy_eV": 7.59, "bare_electron_affinity_eV": 1.79}, "film": {"formula": "Cu3Al", "space_group": "Pmmn", "lattice_lengths_A": [4.175, 5.096, 4.498], "face": "(021)", "cells_in_the_ending": 1, "outer_planes_before_relaxing": "Cu₃Al, Cu₃Al at 0.7 Å, Cu₃Al at 2.2 Å, Cu₃Al at 2.9 Å", "note": "The lattice lengths are the unstrained crystal's, and the bare levels the strained film's.", "bare_work_function_eV": 4.84}, "fit": "2 cells of Cu₃Al(021) on 4 of Si₃N₄(10-10), with [100] along [1-213], in 88.2 Å² and 264 atoms; the film is strained by +4.9% and −2.6% in the plane and −2.1% along its normal", "values": {"electron_barrier_eV": 3.63, "hole_barrier_eV": 2.16, "work_of_separation_J_per_m2": 2.1, "shortest_distance_across_A": 1.9, "interface_dipole_eV": -0.58}, "standard_errors": {}, "definitions": {"electron_barrier_eV": "The substrate's conduction edge less the Fermi level.", "hole_barrier_eV": "The Fermi level less the substrate's valence edge.", "work_of_separation_J_per_m2": "The energy to part the interface into two relaxed slabs, with the film still strained.", "shortest_distance_across_A": "The shortest distance between an atom of the substrate and one of the film.", "interface_dipole_eV": "How far joining raises the film's levels against the substrate's, from where a common vacuum level puts them."}, "search": ["the learned potential PET-MAD, with D3's dispersion, relaxed 32 placings, and has a work of separation of 2.40 J/m² for this one", "Si₃N₄ ends, before relaxing and in one cell of its face, in Si, N₃ at 0.6 Å, Si at 1.1 Å, Si at 1.5 Å", "Cu₃Al ends, before relaxing and in one cell of its face, in Cu₃Al, Cu₃Al at 0.7 Å, Cu₃Al at 2.2 Å, Cu₃Al at 2.9 Å"], "other_endings": [], "bonding": "shortest distance across 1.90 Å (Al–N, the film's atom first); contacts within 1.17 times their covalent radii and 0.7 Å of both atoms' shortest: Al–N 3.4 per nm² at 1.90–1.99 Å, Cu–N 5.7 per nm² at 2.11–2.34 Å, Cu–Si 7.9 per nm² at 2.29–2.65 Å, Al–Si 2.3 per nm² at 2.54–2.67 Å", "structure": {"cell_A": [[2.903, 7.597, 0.0], [-8.708, 7.597, 0.0], [0.0, 0.0, 44.8]], "symbols": "Si N N N Si Si N N Si Si N N N Si Si N N N Si Si N N Si Si N N N Si Si N N N Si Si N N Si Si N N N Si Si N N N Si Si N N Si Si N N N Si Si N N N Si Si N N Si Si N N N Si Si N N N Si Si N N Si Si N N N Si Si N N N Si Si N N Si Si N N N Si Si N N N Si Si N N Si Si N N N Si Si N N N Si Si N N Si Si N N N Si Si N N N Si Si N N Si Si N N N Si Si N N N Si Si N N Si Si N N N Si Si N N N Si Si N N Si Si N N N Si Cu Cu Al Cu Cu Al Cu Cu Cu Cu Al Cu Cu Al Cu Cu Cu Cu Al Cu Cu Al Cu Cu Cu Cu Al Cu Cu Al Cu Cu Cu Cu Al Cu Cu Al Cu Cu Cu Cu Al Cu Cu Al Cu Cu Cu Cu Al Cu Cu Al Cu Cu Cu Cu Al Cu Cu Al Cu Cu Cu Cu Al Cu Cu Al Cu Cu Cu Cu Al Cu Cu Al Cu Cu Cu Cu Al Cu Cu Al Cu Cu Cu Cu Al Cu Cu Al Cu Cu", "substrate_atoms": 168, "positions_from_the_learned_potential_A": [[-7.98, 7.37, 7.13], [-3.63, 11.39, 6.95], [-6.53, 6.57, 7.07], [-5.08, 8.99, 7.25], [-3.63, 9.93, 7.66], [-3.63, 12.61, 8.03], [-5.08, 12.87, 8.98], [-3.63, 9.95, 9.41], [-5.08, 10.01, 10.36], [-5.08, 13.0, 10.72], [-6.53, 6.23, 11.16], [-5.08, 8.61, 11.38], [-5.08, 11.4, 11.38], [-3.63, 7.81, 11.87], [-5.08, 11.18, 13.1], [-6.53, 7.6, 13.58], [-3.63, 10.37, 13.6], [-5.08, 12.77, 13.8], [-6.53, 6.0, 14.25], [-3.63, 8.97, 14.63], [-5.08, 9.0, 15.58], [-6.53, 6.19, 15.98], [-5.08, 13.82, 16.93], [-5.08, 9.19, 17.3], [-3.63, 10.03, 17.75], [-5.08, 12.42, 17.95], [-5.08, 7.6, 17.97], [-3.63, 11.61, 18.45], [-7.98, 7.38, 19.68], [-3.63, 11.4, 20.15], [-6.53, 6.58, 20.2], [-5.09, 8.97, 20.37], [-3.64, 9.81, 20.78], [-3.64, 12.76, 21.2], [-5.08, 12.77, 22.18], [-3.64, 10.05, 22.49], [-5.09, 9.96, 23.42], [-5.09, 12.76, 23.91], [-6.53, 5.99, 24.36], [-5.08, 8.38, 24.12], [-5.09, 11.19, 24.63], [-3.62, 7.67, 24.74], [-5.08, 7.37, 7.13], [-3.63, 3.79, 6.95], [-3.63, 6.57, 7.07], [-2.18, 8.99, 7.25], [-0.73, 9.93, 7.66], [-3.63, 5.01, 8.03], [-5.08, 5.27, 8.98], [-0.73, 9.95, 9.41], [-2.18, 10.01, 10.36], [-5.08, 5.4, 10.72], [-3.63, 6.23, 11.16], [-2.18, 8.61, 11.38], [-2.18, 11.4, 11.38], [-0.73, 7.81, 11.87], [-2.18, 11.18, 13.1], [-3.63, 7.6, 13.58], [-0.73, 10.37, 13.6], [-5.08, 5.17, 13.8], [-3.63, 6.0, 14.25], [-0.73, 8.97, 14.63], [-2.18, 9.0, 15.58], [-3.63, 6.19, 15.98], [-5.08, 6.22, 16.93], [-2.18, 9.19, 17.3], [-0.73, 10.03, 17.75], [-5.08, 4.82, 17.95], [-2.18, 7.6, 17.97], [-3.63, 4.01, 18.45], [-5.08, 7.38, 19.68], [-3.62, 3.81, 20.15], [-3.62, 6.58, 20.21], [-2.18, 8.98, 20.36], [-0.72, 9.81, 20.79], [-3.61, 5.17, 21.22], [-5.08, 5.18, 22.14], [-0.73, 10.02, 22.5], [-2.19, 9.96, 23.4], [-5.07, 5.2, 23.85], [-3.63, 6.01, 24.33], [-2.19, 8.4, 24.13], [-2.16, 11.23, 24.57], [-0.74, 7.76, 24.83], [0.72, 7.37, 7.13], [-6.53, 11.39, 6.95], [2.18, 6.57, 7.07], [-7.98, 8.99, 7.25], [-6.53, 9.93, 7.66], [-6.53, 12.61, 8.03], [0.73, 5.27, 8.98], [-6.53, 9.95, 9.41], [0.73, 2.41, 10.36], [0.72, 5.4, 10.72], [2.18, 6.23, 11.16], [-7.98, 8.61, 11.38], [0.73, 3.8, 11.38], [-6.53, 7.81, 11.87], [0.73, 3.58, 13.1], [2.18, 7.6, 13.58], [-6.53, 10.37, 13.6], [0.73, 5.17, 13.8], [2.18, 6.0, 14.25], [-6.53, 8.97, 14.63], [-7.98, 9.0, 15.58], [2.18, 6.19, 15.98], [0.73, 6.22, 16.93], [-7.98, 9.19, 17.3], [-6.53, 10.03, 17.75], [0.73, 4.82, 17.95], [-7.98, 7.6, 17.97], [-6.53, 11.61, 18.45], [0.73, 7.38, 19.68], [-6.54, 11.41, 20.16], [2.18, 6.58, 20.21], [-7.99, 8.97, 20.37], [-6.54, 9.81, 20.81], [-6.54, 12.77, 21.23], [0.73, 5.21, 22.21], [-6.56, 10.02, 22.53], [0.72, 2.42, 23.51], [0.72, 5.19, 23.97], [2.21, 6.02, 24.45], [-7.98, 8.44, 24.3], [0.69, 3.65, 24.67], [-6.51, 7.67, 24.78], [-2.18, 7.37, 7.13], [-0.72, 3.79, 6.95], [-0.73, 6.57, 7.07], [0.73, 8.99, 7.25], [-0.73, 2.33, 7.66], [-0.73, 5.01, 8.03], [-2.18, 5.27, 8.98], [-0.73, 2.35, 9.41], [-2.18, 2.41, 10.36], [-2.18, 5.4, 10.72], [-0.73, 6.23, 11.16], [0.73, 8.61, 11.38], [-2.18, 3.8, 11.38], [2.18, 7.81, 11.87], [-2.18, 3.58, 13.1], [-0.73, 7.6, 13.58], [-0.73, 2.78, 13.6], [-2.18, 5.17, 13.8], [-0.73, 6.0, 14.25], [-0.73, 1.38, 14.63], [0.73, 9.0, 15.58], [-0.73, 6.19, 15.98], [-2.18, 6.22, 16.93], [0.73, 9.19, 17.3], [-0.73, 2.43, 17.75], [-2.18, 4.82, 17.95], [0.73, 7.6, 17.97], [-0.73, 4.01, 18.45], [-2.18, 7.38, 19.68], [-0.72, 3.81, 20.16], [-0.73, 6.58, 20.21], [0.73, 8.97, 20.37], [-0.72, 2.22, 20.82], [-0.71, 5.17, 21.23], [-2.16, 5.17, 22.2], [-0.72, 2.44, 22.53], [-2.18, 2.35, 23.43], [-2.16, 5.17, 23.95], [-0.73, 6.04, 24.48], [0.73, 8.38, 24.16], [-2.28, 3.58, 24.65], [2.15, 7.71, 24.91], [-3.27, 5.35, 37.8], [-0.74, 4.4, 37.79], [-6.91, 11.05, 37.85], [-5.85, 6.31, 37.77], [-6.37, 8.68, 37.31], [-2.39, 11.53, 37.4], [-2.74, 2.98, 37.28], [-0.21, 2.03, 37.32], [-5.64, 10.58, 35.69], [-4.56, 5.83, 35.7], [-2.01, 4.88, 35.71], [0.52, 3.93, 35.69], [-1.45, 2.5, 35.12], [-7.65, 9.16, 35.14], [-3.63, 12.0, 35.13], [-1.14, 11.06, 35.14], [-0.73, 4.4, 33.57], [-6.91, 11.05, 33.57], [-5.81, 6.3, 33.56], [-3.29, 5.36, 33.57], [-2.35, 11.52, 32.99], [-2.73, 2.98, 32.99], [-0.18, 2.03, 32.97], [-6.37, 8.67, 32.98], [-4.56, 5.84, 31.42], [-2.04, 4.88, 31.43], [0.51, 3.92, 31.41], [-5.68, 10.58, 31.41], [-7.66, 9.16, 30.81], [-3.67, 11.99, 30.77], [-1.12, 11.05, 30.78], [-1.5, 2.53, 30.8], [-6.91, 11.07, 29.15], [-5.83, 6.28, 29.35], [-3.27, 5.35, 29.32], [-0.72, 4.38, 29.21], [-2.78, 2.97, 28.55], [-0.22, 2.08, 28.61], [-6.39, 8.69, 28.75], [-2.35, 11.54, 28.53], [-2.09, 4.9, 27.23], [0.7, 3.85, 26.79], [-5.63, 10.72, 26.43], [-4.47, 5.8, 27.16], [-3.46, 11.97, 26.24], [-3.77, 3.46, 25.97], [-1.4, 2.64, 26.42], [-7.61, 8.97, 26.59], [-1.82, 9.15, 37.8], [0.71, 8.2, 37.79], [-5.46, 14.85, 37.85], [-4.39, 10.11, 37.77], [-4.92, 12.48, 37.31], [-3.85, 7.74, 37.4], [-1.29, 6.78, 37.28], [1.25, 5.83, 37.32], [-7.09, 6.78, 35.69], [-3.1, 9.63, 35.7], [-0.56, 8.68, 35.71], [1.97, 7.73, 35.69], [0.0, 6.3, 35.12], [-6.2, 12.95, 35.14], [-5.09, 8.2, 35.13], [-2.59, 7.27, 35.14], [0.72, 8.2, 33.57], [-5.46, 14.85, 33.57], [-4.36, 10.09, 33.56], [-1.84, 9.16, 33.57], [-3.8, 7.72, 32.99], [-1.28, 6.78, 32.99], [1.27, 5.82, 32.97], [-4.92, 12.47, 32.98], [-3.11, 9.63, 31.42], [-0.59, 8.68, 31.43], [1.96, 7.72, 31.41], [-7.13, 6.79, 31.41], [-6.15, 12.92, 30.76], [-5.16, 8.23, 30.92], [-2.56, 7.26, 30.91], [0.01, 6.28, 30.89], [-5.46, 14.83, 29.21], [-4.42, 10.12, 29.26], [-1.84, 9.15, 29.27], [0.68, 8.24, 29.31], [-1.22, 6.76, 28.9], [1.23, 5.83, 28.66], [-4.88, 12.36, 28.39], [-3.92, 7.75, 28.91], [-0.58, 8.76, 27.07], [1.83, 7.88, 27.18], [-6.9, 6.67, 27.23], [-3.16, 9.7, 27.17], [-5.05, 8.23, 26.72], [-2.54, 7.34, 27.03], [-0.16, 6.3, 26.7], [-6.24, 13.25, 26.58]], "relaxed_positions_A": [[-7.98, 7.37, 7.13], [-3.63, 11.39, 6.95], [-6.53, 6.57, 7.07], [-5.08, 8.99, 7.25], [-3.63, 9.93, 7.66], [-3.63, 12.61, 8.03], [-5.08, 12.87, 8.98], [-3.63, 9.95, 9.41], [-5.08, 10.01, 10.36], [-5.08, 13.0, 10.72], [-6.53, 6.23, 11.16], [-5.08, 8.61, 11.38], [-5.08, 11.4, 11.38], [-3.63, 7.81, 11.87], [-5.08, 11.18, 13.1], [-6.53, 7.6, 13.58], [-3.63, 10.37, 13.6], [-5.08, 12.77, 13.8], [-6.53, 6.0, 14.25], [-3.63, 8.97, 14.63], [-5.08, 9.0, 15.58], [-6.53, 6.19, 15.98], [-5.08, 13.82, 16.93], [-5.08, 9.19, 17.3], [-3.63, 10.03, 17.75], [-5.08, 12.42, 17.95], [-5.08, 7.6, 17.97], [-3.63, 11.61, 18.45], [-7.98, 7.38, 19.68], [-3.63, 11.4, 20.15], [-6.53, 6.58, 20.19], [-5.09, 8.97, 20.36], [-3.63, 9.81, 20.79], [-3.64, 12.77, 21.2], [-5.08, 12.77, 22.17], [-3.64, 10.04, 22.49], [-5.09, 9.96, 23.42], [-5.09, 12.76, 23.91], [-6.53, 6.01, 24.36], [-5.08, 8.37, 24.14], [-5.1, 11.19, 24.61], [-3.63, 7.69, 24.78], [-5.08, 7.37, 7.13], [-3.63, 3.79, 6.95], [-3.63, 6.57, 7.07], [-2.18, 8.99, 7.25], [-0.73, 9.93, 7.66], [-3.63, 5.01, 8.03], [-5.08, 5.27, 8.98], [-0.73, 9.95, 9.41], [-2.18, 10.01, 10.36], [-5.08, 5.4, 10.72], [-3.63, 6.23, 11.16], [-2.18, 8.61, 11.38], [-2.18, 11.4, 11.38], [-0.73, 7.81, 11.87], [-2.18, 11.18, 13.1], [-3.63, 7.6, 13.58], [-0.73, 10.37, 13.6], [-5.08, 5.17, 13.8], [-3.63, 6.0, 14.25], [-0.73, 8.97, 14.63], [-2.18, 9.0, 15.58], [-3.63, 6.19, 15.98], [-5.08, 6.22, 16.93], [-2.18, 9.19, 17.3], [-0.73, 10.03, 17.75], [-5.08, 4.82, 17.95], [-2.18, 7.6, 17.97], [-3.63, 4.01, 18.45], [-5.08, 7.38, 19.68], [-3.62, 3.81, 20.15], [-3.62, 6.58, 20.2], [-2.18, 8.98, 20.35], [-0.72, 9.81, 20.8], [-3.61, 5.17, 21.22], [-5.08, 5.18, 22.14], [-0.73, 10.02, 22.5], [-2.19, 9.97, 23.42], [-5.07, 5.21, 23.85], [-3.63, 6.02, 24.34], [-2.19, 8.41, 24.16], [-2.15, 11.25, 24.58], [-0.73, 7.79, 24.9], [0.72, 7.37, 7.13], [-6.53, 11.39, 6.95], [2.18, 6.57, 7.07], [-7.98, 8.99, 7.25], [-6.53, 9.93, 7.66], [-6.53, 12.61, 8.03], [0.73, 5.27, 8.98], [-6.53, 9.95, 9.41], [0.73, 2.41, 10.36], [0.72, 5.4, 10.72], [2.18, 6.23, 11.16], [-7.98, 8.61, 11.38], [0.73, 3.8, 11.38], [-6.53, 7.81, 11.87], [0.73, 3.58, 13.1], [2.18, 7.6, 13.58], [-6.53, 10.37, 13.6], [0.73, 5.17, 13.8], [2.18, 6.0, 14.25], [-6.53, 8.97, 14.63], [-7.98, 9.0, 15.58], [2.18, 6.19, 15.98], [0.73, 6.22, 16.93], [-7.98, 9.19, 17.3], [-6.53, 10.03, 17.75], [0.73, 4.82, 17.95], [-7.98, 7.6, 17.97], [-6.53, 11.61, 18.45], [0.73, 7.38, 19.68], [-6.54, 11.41, 20.16], [2.18, 6.57, 20.2], [-7.99, 8.97, 20.36], [-6.54, 9.81, 20.81], [-6.54, 12.77, 21.23], [0.73, 5.21, 22.21], [-6.56, 10.02, 22.52], [0.72, 2.41, 23.52], [0.72, 5.21, 23.97], [2.21, 6.02, 24.46], [-7.97, 8.45, 24.32], [0.68, 3.66, 24.66], [-6.51, 7.67, 24.83], [-2.18, 7.37, 7.13], [-0.72, 3.79, 6.95], [-0.73, 6.57, 7.07], [0.73, 8.99, 7.25], [-0.73, 2.33, 7.66], [-0.73, 5.01, 8.03], [-2.18, 5.27, 8.98], [-0.73, 2.35, 9.41], [-2.18, 2.41, 10.36], [-2.18, 5.4, 10.72], [-0.73, 6.23, 11.16], [0.73, 8.61, 11.38], [-2.18, 3.8, 11.38], [2.18, 7.81, 11.87], [-2.18, 3.58, 13.1], [-0.73, 7.6, 13.58], [-0.73, 2.78, 13.6], [-2.18, 5.17, 13.8], [-0.73, 6.0, 14.25], [-0.73, 1.38, 14.63], [0.73, 9.0, 15.58], [-0.73, 6.19, 15.98], [-2.18, 6.22, 16.93], [0.73, 9.19, 17.3], [-0.73, 2.43, 17.75], [-2.18, 4.82, 17.95], [0.73, 7.6, 17.97], [-0.73, 4.01, 18.45], [-2.18, 7.38, 19.68], [-0.72, 3.81, 20.16], [-0.73, 6.58, 20.2], [0.73, 8.98, 20.36], [-0.72, 2.22, 20.82], [-0.71, 5.17, 21.24], [-2.16, 5.17, 22.2], [-0.72, 2.43, 22.53], [-2.18, 2.35, 23.45], [-2.16, 5.18, 23.96], [-0.72, 6.06, 24.49], [0.74, 8.39, 24.18], [-2.27, 3.59, 24.65], [2.16, 7.73, 24.96], [-3.27, 5.34, 37.92], [-0.74, 4.39, 37.9], [-6.91, 11.04, 37.97], [-5.85, 6.3, 37.89], [-6.37, 8.67, 37.43], [-2.4, 11.52, 37.52], [-2.74, 2.97, 37.4], [-0.21, 2.02, 37.44], [-5.64, 10.57, 35.81], [-4.56, 5.82, 35.82], [-2.01, 4.87, 35.83], [0.52, 3.92, 35.81], [-1.45, 2.49, 35.24], [-7.65, 9.15, 35.26], [-3.64, 11.99, 35.25], [-1.14, 11.05, 35.26], [-0.73, 4.39, 33.68], [-6.91, 11.04, 33.69], [-5.81, 6.28, 33.67], [-3.29, 5.35, 33.69], [-2.35, 11.51, 33.1], [-2.73, 2.97, 33.11], [-0.18, 2.02, 33.09], [-6.37, 8.66, 33.1], [-4.56, 5.83, 31.54], [-2.04, 4.87, 31.55], [0.51, 3.91, 31.53], [-5.68, 10.57, 31.53], [-7.67, 9.16, 30.92], [-3.67, 11.98, 30.88], [-1.12, 11.03, 30.87], [-1.49, 2.53, 30.88], [-6.92, 11.06, 29.23], [-5.88, 6.28, 29.43], [-3.28, 5.33, 29.44], [-0.72, 4.38, 29.29], [-2.77, 2.96, 28.63], [-0.22, 2.07, 28.68], [-6.4, 8.67, 28.87], [-2.37, 11.53, 28.66], [-2.11, 4.92, 27.32], [0.7, 3.87, 26.76], [-5.57, 10.75, 26.42], [-4.49, 5.79, 27.29], [-3.38, 11.96, 26.37], [-3.76, 3.48, 25.96], [-1.42, 2.66, 26.5], [-7.56, 9.03, 26.68], [-1.82, 9.14, 37.92], [0.71, 8.19, 37.9], [-5.46, 14.84, 37.97], [-4.4, 10.1, 37.89], [-4.92, 12.47, 37.43], [-3.85, 7.73, 37.52], [-1.29, 6.77, 37.4], [1.24, 5.82, 37.44], [-7.09, 6.77, 35.81], [-3.11, 9.62, 35.82], [-0.56, 8.67, 35.83], [1.97, 7.72, 35.81], [0.0, 6.29, 35.24], [-6.2, 12.94, 35.26], [-5.09, 8.19, 35.25], [-2.59, 7.26, 35.26], [0.72, 8.19, 33.68], [-5.46, 14.84, 33.69], [-4.36, 10.08, 33.67], [-1.84, 9.15, 33.69], [-3.8, 7.71, 33.1], [-1.28, 6.77, 33.11], [1.27, 5.81, 33.09], [-4.92, 12.46, 33.1], [-3.11, 9.62, 31.54], [-0.59, 8.67, 31.55], [1.96, 7.71, 31.53], [-7.13, 6.78, 31.53], [-6.16, 12.91, 30.83], [-5.16, 8.22, 31.03], [-2.56, 7.25, 31.01], [0.02, 6.26, 30.95], [-5.48, 14.82, 29.31], [-4.46, 10.12, 29.38], [-1.84, 9.15, 29.35], [0.68, 8.23, 29.38], [-1.26, 6.77, 28.96], [1.23, 5.84, 28.71], [-4.89, 12.35, 28.45], [-3.92, 7.73, 29.02], [-0.61, 8.78, 27.1], [1.84, 7.89, 27.22], [-6.96, 6.69, 27.28], [-3.22, 9.73, 27.29], [-5.07, 8.23, 26.82], [-2.6, 7.36, 27.08], [-0.2, 6.31, 26.76], [-6.29, 13.25, 26.59]], "largest_force_eV_per_A": 0.057}, "notes_on_the_results": {"warnings": ["The slab of Si₃N₄ carries a field, by which its levels are put 0.18 eV higher at the interface than in its middle. The values are less sure for that.", "Alone, the slab of Si₃N₄ has states deep in its gap, as a face that isn't fully reconstructed does. Its bare levels, the dipole and the work may therefore be far from a real surface's."]}, "run_times": ["structure search with the learned potential PET-MAD and D3 (264 atoms): 1,024 s on 16 vCPUs (AMD EPYC).", "r²SCAN+rVV10 potentials and edges of a bulk crystal in our DFT code (14 atoms): 7 s on 16 vCPUs (AMD EPYC).", "HSE06 band edges of a bulk crystal in our DFT code (14 atoms): 12 s on 16 vCPUs (AMD EPYC).", "r²SCAN+rVV10 relaxation of a slab in our DFT code, 3 runs (96 to 264 atoms): 115 to 864 s each on 16 vCPUs (Intel Xeon).", "r²SCAN+rVV10 single point of a slab in our DFT code (264 atoms): 378 s on 60 vCPUs (AMD EPYC).", "r²SCAN+rVV10 single point of a slab in our DFT code, 2 runs (96 to 168 atoms): 111 to 118 s each on 16 vCPUs (AMD EPYC)."]}